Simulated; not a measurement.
{"series": "The cleavage of zinc-blende ZnSe", "what_changes": "the plane", "about": "These values are gathered from the members' own records, and the series may have further members that aren't given here. A pair of members is compared in the methods that have both. The methods disagree on it if two put it in opposite orders, each by more than any stated margin, and it's otherwise too close to tell if one is within that margin. Signs are counted likewise. A percentage is null where the mean size is within the margin. Agreement between methods doesn't show that they're right.", "quantities": [{"quantity": "the lowest relaxed work of separation, in J/m²", "methods_and_checks": ["The work of separation is the energy to part the crystal at a cut, per unit area, and so is the sum of the two new faces' energies. The rigid one moves the two sides apart with no atom relaxed, and the traction is its slope with the opening. r²SCAN relaxed a member in VASP 6.6.1 (a patched build), and any other functional is a single point on its structures, strained to its own lattice but for HSE06 and r²SCAN+rVV10. On the cases calculated so far, the main method missed its check against published measurements, most of them taken from abstracts or at second hand: Griffith's toughness was off by 31% (0.18 MPa√m) at the median of 37 measured planes of brittle crystals, and too low in 25, and the order was right in 92% of the pairs whose measurements differ by over 30%. The plane of lowest toughness was one that is seen to cleave most readily in 36 of 47 crystals."], "members": [{"member": "(1 1 1)", "note": "From either of two starts, a single point for PBEsol's value kept under half the moments of the state that it repeats, so it may be another magnetic state's. The narrow slab's relaxation reaches its held middle, whose bonds changed by up to 3.3% and whose forces reach 0.6 eV/Å. So a thicker slab may give a lower work. The narrow slab relaxed without the dipole correction, though its faces' levels differ by 4.5 eV. With it its ions would move a little, and those levels with them. The cut's two faces differ, and charge or a field can pass between them through so thin a slab. The work may then depend on its thickness. The rigid cut has no gap, as is usual for a polar cut, whose work may be much lower with a stepped cut in a larger cell than was searched.", "r2SCAN": 1.212, "PBEsol": 1.16, "r2SCAN+rVV10": 1.447, "HSE06": 1.113}, {"member": "(1 1 0)", "r2SCAN": 0.848, "PBEsol": 0.827, "r2SCAN+rVV10": 1.1, "HSE06": 0.723}], "agreement": {"margin": 0.03, "all methods": {"on_each_member's_sign": {"agree": 2, "disagree": 0}, "on_each_pair's_order": {"agree": 1, "disagree": 0}}, "PBEsol against r2SCAN": {"on_each_member's_sign": {"agree": 2, "disagree": 0}, "on_each_pair's_order": {"agree": 1, "disagree": 0}, "mean_difference": -0.0365, "mean_absolute_difference_as_percent_of_the_mean_size": 3.5, "mean_absolute_difference_in_changes_between_members_as_percent_of_their_mean_size": 8.5}, "r2SCAN+rVV10 against r2SCAN": {"on_each_member's_sign": {"agree": 2, "disagree": 0}, "on_each_pair's_order": {"agree": 1, "disagree": 0}, "mean_difference": 0.244, "mean_absolute_difference_as_percent_of_the_mean_size": 23.6, "mean_absolute_difference_in_changes_between_members_as_percent_of_their_mean_size": 4.7}, "HSE06 against r2SCAN": {"on_each_member's_sign": {"agree": 2, "disagree": 0}, "on_each_pair's_order": {"agree": 1, "disagree": 0}, "mean_difference": -0.112, "mean_absolute_difference_as_percent_of_the_mean_size": 10.9, "mean_absolute_difference_in_changes_between_members_as_percent_of_their_mean_size": 7.1}}}, {"quantity": "the rigid work of separation, in J/m²", "methods_and_checks": ["The work of separation is the energy to part the crystal at a cut, per unit area, and so is the sum of the two new faces' energies. The rigid one moves the two sides apart with no atom relaxed, and the traction is its slope with the opening. r²SCAN relaxed a member in VASP 6.6.1 (a patched build), and any other functional is a single point on its structures, strained to its own lattice but for HSE06 and r²SCAN+rVV10. On the cases calculated so far, the main method missed its check against published measurements, most of them taken from abstracts or at second hand: Griffith's toughness was off by 31% (0.18 MPa√m) at the median of 37 measured planes of brittle crystals, and too low in 25, and the order was right in 92% of the pairs whose measurements differ by over 30%. The plane of lowest toughness was one that is seen to cleave most readily in 36 of 47 crystals."], "members": [{"member": "(1 1 1)", "note": "From either of two starts, a single point for PBEsol's value kept under half the moments of the state that it repeats, so it may be another magnetic state's. The narrow slab's relaxation reaches its held middle, whose bonds changed by up to 3.3% and whose forces reach 0.6 eV/Å. So a thicker slab may give a lower work. The narrow slab relaxed without the dipole correction, though its faces' levels differ by 4.5 eV. With it its ions would move a little, and those levels with them. The cut's two faces differ, and charge or a field can pass between them through so thin a slab. The work may then depend on its thickness. The rigid cut has no gap, as is usual for a polar cut, whose work may be much lower with a stepped cut in a larger cell than was searched.", "r2SCAN": 2.64, "PBEsol": 2.47, "r2SCAN+rVV10": 2.87}, {"member": "(1 1 0)", "r2SCAN": 1.592, "PBEsol": 1.564, "r2SCAN+rVV10": 1.851}], "agreement": {"margin": 0.03, "all methods": {"on_each_member's_sign": {"agree": 2, "disagree": 0}, "on_each_pair's_order": {"agree": 1, "disagree": 0}}, "PBEsol against r2SCAN": {"on_each_member's_sign": {"agree": 2, "disagree": 0}, "on_each_pair's_order": {"agree": 1, "disagree": 0}, "mean_difference": -0.099, "mean_absolute_difference_as_percent_of_the_mean_size": 4.7, "mean_absolute_difference_in_changes_between_members_as_percent_of_their_mean_size": 13.5}, "r2SCAN+rVV10 against r2SCAN": {"on_each_member's_sign": {"agree": 2, "disagree": 0}, "on_each_pair's_order": {"agree": 1, "disagree": 0}, "mean_difference": 0.244, "mean_absolute_difference_as_percent_of_the_mean_size": 11.6, "mean_absolute_difference_in_changes_between_members_as_percent_of_their_mean_size": 2.8}}}, {"quantity": "the peak of the rigid traction, in GPa", "methods_and_checks": ["The work of separation is the energy to part the crystal at a cut, per unit area, and so is the sum of the two new faces' energies. The rigid one moves the two sides apart with no atom relaxed, and the traction is its slope with the opening. r²SCAN relaxed a member in VASP 6.6.1 (a patched build), and any other functional is a single point on its structures, strained to its own lattice but for HSE06 and r²SCAN+rVV10. On the cases calculated so far, the main method missed its check against published measurements, most of them taken from abstracts or at second hand: Griffith's toughness was off by 31% (0.18 MPa√m) at the median of 37 measured planes of brittle crystals, and too low in 25, and the order was right in 92% of the pairs whose measurements differ by over 30%. The plane of lowest toughness was one that is seen to cleave most readily in 36 of 47 crystals."], "members": [{"member": "(1 1 1)", "note": "From either of two starts, a single point for PBEsol's value kept under half the moments of the state that it repeats, so it may be another magnetic state's. The narrow slab's relaxation reaches its held middle, whose bonds changed by up to 3.3% and whose forces reach 0.6 eV/Å. So a thicker slab may give a lower work. The narrow slab relaxed without the dipole correction, though its faces' levels differ by 4.5 eV. With it its ions would move a little, and those levels with them. The cut's two faces differ, and charge or a field can pass between them through so thin a slab. The work may then depend on its thickness. The rigid cut has no gap, as is usual for a polar cut, whose work may be much lower with a stepped cut in a larger cell than was searched.", "r2SCAN": 13.7, "PBEsol": 13.5, "r2SCAN+rVV10": 14.4}, {"member": "(1 1 0)", "r2SCAN": 11.2, "PBEsol": 11.3, "r2SCAN+rVV10": 11.9}], "agreement": {"margin": 0.3, "all methods": {"on_each_member's_sign": {"agree": 2, "disagree": 0}, "on_each_pair's_order": {"agree": 1, "disagree": 0}}, "PBEsol against r2SCAN": {"on_each_member's_sign": {"agree": 2, "disagree": 0}, "on_each_pair's_order": {"agree": 1, "disagree": 0}, "mean_difference": -0.05, "mean_absolute_difference_as_percent_of_the_mean_size": 1.2, "mean_absolute_difference_in_changes_between_members_as_percent_of_their_mean_size": 12.0}, "r2SCAN+rVV10 against r2SCAN": {"on_each_member's_sign": {"agree": 2, "disagree": 0}, "on_each_pair's_order": {"agree": 1, "disagree": 0}, "mean_difference": 0.7, "mean_absolute_difference_as_percent_of_the_mean_size": 5.6, "mean_absolute_difference_in_changes_between_members_as_percent_of_their_mean_size": 0.0}}}, {"quantity": "Griffith's toughness at its least, in MPa√m", "methods_and_checks": ["The work of separation is the energy to part the crystal at a cut, per unit area, and so is the sum of the two new faces' energies. The rigid one moves the two sides apart with no atom relaxed, and the traction is its slope with the opening. r²SCAN relaxed a member in VASP 6.6.1 (a patched build), and any other functional is a single point on its structures, strained to its own lattice but for HSE06 and r²SCAN+rVV10. On the cases calculated so far, the main method missed its check against published measurements, most of them taken from abstracts or at second hand: Griffith's toughness was off by 31% (0.18 MPa√m) at the median of 37 measured planes of brittle crystals, and too low in 25, and the order was right in 92% of the pairs whose measurements differ by over 30%. The plane of lowest toughness was one that is seen to cleave most readily in 36 of 47 crystals."], "members": [{"member": "(1 1 1)", "note": "From either of two starts, a single point for PBEsol's value kept under half the moments of the state that it repeats, so it may be another magnetic state's. The narrow slab's relaxation reaches its held middle, whose bonds changed by up to 3.3% and whose forces reach 0.6 eV/Å. So a thicker slab may give a lower work. The narrow slab relaxed without the dipole correction, though its faces' levels differ by 4.5 eV. With it its ions would move a little, and those levels with them. The cut's two faces differ, and charge or a field can pass between them through so thin a slab. The work may then depend on its thickness. The rigid cut has no gap, as is usual for a polar cut, whose work may be much lower with a stepped cut in a larger cell than was searched.", "r2SCAN": 0.326}, {"member": "(1 1 0)", "r2SCAN": 0.259}]}]}